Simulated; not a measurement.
{"film": "amorphous InGaZnO₄ of low density (5.24 g/cm³)", "defect": "an added N₂ molecule", "series": "N₂ molecules in amorphous InGaZnO₄ of low density (5.24 g/cm³), from site to site", "method": "Plane-wave PAW DFT in our DFT code, at the one k-point (¼, ¼, ¼) and at the film's own fixed lattice. r²SCAN found the structures, with the middle of a smooth cutoff at 330 eV in the searches and then at 540 eV. HSE06, DD-PBE0 and HISS are single points at those structures, at 510 eV. DD-PBE0 has 1/ε∞ = 0.307 of exact exchange, by the film's calculated ε∞, and HISS is a double range-separated hybrid. An even number of electrons was relaxed without spin, and then tested for a lower magnetic state in r²SCAN, but not in the hybrids. \"HSE06, relaxed\" is no single point, but has each structure converged again in HSE06. At each charge DFT relaxed starting structures about the site. Where a first round of those gave a form of the wanted sort, with an even number of electrons, a learned potential proposed more. The lowest form of that sort was taken, which needn't be the lowest in the cell. Where hops were searched, it then settled, step by step, into any lower minimum that it reaches with its charge kept, either over less than 0.2 eV or, if that minimum is no hop away, by a way no higher than its lowest hop. The film wasn't annealed about it. Only whole, neutral N₂ was searched. The first starts lay within about 3.5 Å of the chosen O, and were followed wherever they relaxed to. No dispersion correction was added, which would lower a molecule's energy in the film. Its turning and rattling are treated as harmonic vibrations, which is crude in a wide void. A formation energy counts from the free molecule at rest. The edges are from a 2×2×2 mesh through Γ. Electrons that spread over more than a quarter of the atoms are the band's, and give no value. Atoms' charges and spins, lengths and harmonic wavenumbers are r²SCAN's, the last with all but the defect's own atoms held. A free energy adds the ideal gases, those atoms' modes and an O₂'s spin states, less the chosen O's three modes for each O of the film that those atoms include or replace, and no other change in the film's vibrations or edges. To see whether the glass itself had relaxed, each of r²SCAN's forms was undone and relaxed, which can miss a gain. A form one hop away wasn't, and may include one. It's the end of a hop that was recorded, and others may end lower. In, Ga and Zn count as bonded to O, F or N within 2.65, 2.35 and 2.5 Å, and to Cl within 0.35 more. Two anions are bonded within 2.1 Å, or 2.3 with Cl. A metal's count of O leaves out an added O₂. Its bond to O is broken or made if it passes that length by 0.15 Å on both sides. Coordinates are in Å from the middle of the defect's anions, or from the O that has most of a lone hole, as are a form's distances to the chosen site and to other forms. The film's change leaves out any atom that is added or taken out, with its bonds.", "film's_making": "The film is modelled by 8 cubic, periodic and stoichiometric cells of 168 atoms, with no surface and no hydrogen of their own. A learned potential cooled each from a melt, at 10 K/ps from 1,900 to 700 K, in a swollen box that it then released, which left it less dense, with wider voids. r²SCAN relaxed the cells to zero pressure, though a cube keeps a shear stress of about 1 GPa, and aged them: it put a vacancy (neutral, and +2) or a proton at each O, or a hydride beside each metal atom, relaxed, undid that and relaxed again, and kept any form that was over 0.04 eV lower with no O–O or metal–metal bond. A wider search can still find lower ones. A sputtered or ALD film isn't made so, and its structure may differ.", "known_errors": "At 30 sites of ten such defects in three compositions, r²SCAN's search was repeated with up to twice the starts and other random shakes. Of their 55 forms, 51 kept their energy within 0.05 eV. The other four differed by 0.3 to 0.5 eV (20 to 35% of r²SCAN's mean gap), two each way, so a search can miss a lower form. In cells four times as large, relaxed again in r²SCAN at the lower cutoff and with no new search, 55 formation energies moved by 0.13 eV, and 39 levels by 0.12 (root mean squares; both about 9% of that gap). Those of charged added O, of two holes and of two trapped electrons moved by up to 0.5. At the same structures, 16 r²SCAN levels differed in VASP by 0.04 eV, and 47 formation energies by 0.08 (root mean squares; 3 and 6% of that gap).", "lab_check": "No energy or level of this defect in an amorphous film was compared with a measurement, so those and their trends with composition are unchecked.", "cell": {"atoms": "In24 Ga24 Zn24 O96", "side_Å": 13.43, "film's_density_g/cm³": 5.24}, "site": "cell 1, site 143, an O that was chosen beside its cell's widest void", "cell's_gap_eV": {"r²SCAN": 1.5, "HSE06": 2.66, "DD-PBE0": 3.92, "HISS": 3.55, "HSE06, relaxed": 2.73}, "charges": [{"charge": "0", "starting_structures": "27", "it_is": "an N₂ molecule", "bonds": ["N–N at 1.093 Å"], "its_anions": [{"atom": "N", "its_metals_(and_how_many_O_each_has)": "none", "Bader_charge_e": -0.03}, {"atom": "N", "its_metals_(and_how_many_O_each_has)": "none", "Bader_charge_e": 0.0}], "from_the_chosen_site_Å": 3.25, "film's_change": {"furthest_move": "O by 0.09 Å"}, "atoms_within_3.5_Å_xyz": "N -0.29 0.44 -0.16; N 0.29 -0.44 0.16; O 1.22 1.51 -2.62; O 1.40 2.41 1.72; O -1.52 2.06 2.22", "its_own_atoms'_wavenumbers_cm⁻¹": [2414, 138, 124, 83, 61, 58], "formation_energy_eV": {"r²SCAN": -0.15, "HSE06": 0.07, "DD-PBE0": 0.06, "HISS": 0.03, "HSE06, relaxed": 0.07}, "to_add_for_a_free_energy_eV": {"against": "1 bar of N₂", "100 °C": 0.48}}], "note_on_the_runs": "A run of rough relaxations has up to four, with the time of all and the steps of the longest.", "run_times": ["rough r²SCAN relaxations of a search, in our DFT code, 8 runs (168 to 170 atoms): 94 to 1,014 s each on 4 vCPUs (AMD EPYC).", "relaxations with a learned potential, and not DFT (170 atoms): 8 s on one shared H100.", "r²SCAN relaxation and single point, in our DFT code (170 atoms): 452 s on 8 vCPUs (Intel Xeon).", "single points in HSE06, DD-PBE0, HISS, with the search for lower states, in our DFT code (170 atoms): 43 s on one H100.", "HSE06 relaxation and single point, in our DFT code, 2 runs (168 to 170 atoms): 22 to 25 s each on one H100.", "r²SCAN force constants by finite differences, in our DFT code, 2 runs (168 to 170 atoms): 464 to 1,278 s each on 8 vCPUs (Intel Xeon).", "the molecule N₂ in each method, with its modes, in our DFT code (2 atoms): 323 s on 8 vCPUs (Intel Xeon).", "rough r²SCAN relaxations of a search, in our DFT code (168 atoms): 51 s on 8 vCPUs (AMD EPYC).", "r²SCAN relaxation and single point, in our DFT code (168 atoms): 16 s on one H200.", "single points in HSE06, DD-PBE0, HISS, with the search for lower states, in our DFT code (168 atoms): 54 s on one H200.", "single points in r²SCAN, HSE06, DD-PBE0, HISS, with the search for lower states, in our DFT code (168 atoms): 133 s on one H200.", "single points in HSE06, with the search for lower states, in our DFT code (168 atoms): 43 s on one H200."]}